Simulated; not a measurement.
{"series": "The wires of TaC (rock salt) along [111]", "what_changes": "the diameter, and with it the cross-section's shape and any surplus element", "about": "These values are gathered from the members' own records, and the series may have further members that aren't given here. A pair of members is compared in the methods that have both. The methods disagree on it if two put it in opposite orders, each by more than any stated margin, and it's otherwise too close to tell if one is within that margin. Signs are counted likewise. A percentage is null where the mean size is within the margin. Agreement between methods doesn't show that they're right.", "quantities": [{"quantity": "the ballistic conductance per area along [111], in 1/(fΩ m²)", "methods_and_checks": [{"for": ["0.43 nm, of Ta5C5"], "about": "Plane-wave DFT in VASP, for perfect, free-standing cuts through the crystal, relaxed in r²SCAN in their shortest repeat, and scaled to each other method's lattice. PBEsol+SOC has spin–orbit coupling. Sizes are nominal. The ballistic conductance counts the open channels at 300 K, and isn't a resistivity. It hasn't been checked against measurements."}, {"for": ["0.61 nm, of Ta10C10"], "about": "Plane-wave DFT in VASP, for perfect, free-standing cuts through the crystal, relaxed in r²SCAN in their shortest repeat, and scaled to each other method's lattice. Sizes are nominal. The ballistic conductance counts the open channels at 300 K, and isn't a resistivity. It hasn't been checked against measurements."}], "members": [{"member": "0.43 nm, of Ta5C5", "note": "An atom moved by 1.4 Å from the ideal cut, so this has partly rebuilt itself, and may no longer have the named faces or the crystal's packing. It has moments in r²SCAN, unlike the bulk in these runs. r²SCAN tends to overestimate a metal's moments, so they may be too large or spurious. Only r²SCAN's and RPBE's values are of a state with spin, as the other methods' final runs have none, which is part of their spread. In r²SCAN two starts ended in different states of the spins, and this is the lowest that we found. In r²SCAN a start from larger moments didn't settle or gave no result. In PBEsol and PBEsol+SOC the conductance changes by over half within 0.1 eV of the chemical potential, so a small error in the levels would move it much. In RPBE two starts ended in different states of the spins. ", "r²SCAN": 0.538, "PBEsol": 0.576, "RPBE": 0.535, "PBEsol+SOC": 0.591}, {"member": "0.61 nm, of Ta10C10", "note": "It has moments in r²SCAN, unlike the bulk in these runs. r²SCAN tends to overestimate a metal's moments, so they may be too large or spurious.", "r²SCAN": 0.264, "PBEsol": 0.438, "RPBE": 0.348}], "agreement": {"margin": 0.03, "all methods": {"on_each_member's_sign": {"agree": 2, "disagree": 0}, "on_each_pair's_order": {"agree": 1, "disagree": 0}}, "PBEsol against r²SCAN": {"on_each_member's_sign": {"agree": 2, "disagree": 0}, "on_each_pair's_order": {"agree": 1, "disagree": 0}, "mean_difference": 0.106, "mean_absolute_difference_as_percent_of_the_mean_size": 26.4, "mean_absolute_difference_in_changes_between_members_as_percent_of_their_mean_size": 49.6}, "RPBE against r²SCAN": {"on_each_member's_sign": {"agree": 2, "disagree": 0}, "on_each_pair's_order": {"agree": 1, "disagree": 0}, "mean_difference": 0.0405, "mean_absolute_difference_as_percent_of_the_mean_size": 10.8, "mean_absolute_difference_in_changes_between_members_as_percent_of_their_mean_size": 31.8}}}, {"quantity": "the excess energy over the bulk and any surplus element, for the nominal surface, in J/m²", "methods_and_checks": [{"for": ["0.43 nm, of Ta5C5"], "about": "Plane-wave DFT in VASP, for perfect, free-standing cuts through the crystal, relaxed in r²SCAN in their shortest repeat, and scaled to each other method's lattice. PBEsol+SOC has spin–orbit coupling. Sizes are nominal. The ballistic conductance counts the open channels at 300 K, and isn't a resistivity. It hasn't been checked against measurements."}, {"for": ["0.61 nm, of Ta10C10"], "about": "Plane-wave DFT in VASP, for perfect, free-standing cuts through the crystal, relaxed in r²SCAN in their shortest repeat, and scaled to each other method's lattice. Sizes are nominal. The ballistic conductance counts the open channels at 300 K, and isn't a resistivity. It hasn't been checked against measurements."}], "members": [{"member": "0.43 nm, of Ta5C5", "note": "An atom moved by 1.4 Å from the ideal cut, so this has partly rebuilt itself, and may no longer have the named faces or the crystal's packing. It has moments in r²SCAN, unlike the bulk in these runs. r²SCAN tends to overestimate a metal's moments, so they may be too large or spurious. Only r²SCAN's and RPBE's values are of a state with spin, as the other methods' final runs have none, which is part of their spread. In r²SCAN two starts ended in different states of the spins, and this is the lowest that we found. In r²SCAN a start from larger moments didn't settle or gave no result. In PBEsol and PBEsol+SOC the conductance changes by over half within 0.1 eV of the chemical potential, so a small error in the levels would move it much. In RPBE two starts ended in different states of the spins. ", "r²SCAN": 3.57, "PBEsol": 3.82, "RPBE": 3.11}, {"member": "0.61 nm, of Ta10C10", "note": "It has moments in r²SCAN, unlike the bulk in these runs. r²SCAN tends to overestimate a metal's moments, so they may be too large or spurious.", "r²SCAN": 3.63, "PBEsol": 3.9, "RPBE": 3.2}], "agreement": {"margin": 0.03, "all methods": {"on_each_member's_sign": {"agree": 2, "disagree": 0}, "on_each_pair's_order": {"agree": 1, "disagree": 0}}, "PBEsol against r²SCAN": {"on_each_member's_sign": {"agree": 2, "disagree": 0}, "on_each_pair's_order": {"agree": 1, "disagree": 0}, "mean_difference": 0.26, "mean_absolute_difference_as_percent_of_the_mean_size": 7.2, "mean_absolute_difference_in_changes_between_members_as_percent_of_their_mean_size": 33.3}, "RPBE against r²SCAN": {"on_each_member's_sign": {"agree": 2, "disagree": 0}, "on_each_pair's_order": {"agree": 1, "disagree": 0}, "mean_difference": -0.445, "mean_absolute_difference_as_percent_of_the_mean_size": 12.4, "mean_absolute_difference_in_changes_between_members_as_percent_of_their_mean_size": 50.0}}}]}